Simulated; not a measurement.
{"material": "Fm-3m TiN(100) on Fm-3m CrN(100)", "family": "metals on semiconductors and insulators", "design": {"substrate": "CrN", "film": "TiN", "fit": 1}, "method": "One abrupt interface between two stoichiometric slabs in vacuum, at 0 K, with the film strained to the substrate. Indices are on the axes of each space group's standard setting. Each crystal was relaxed beforehand in r²SCAN+rVV10 in VASP. The learned potential PET-MAD ranked its faces and endings, and with D3 chose the arrangement, and but for magnetic metals and some other magnets set the film's thinning and inner displacements and each slab's far face, which DFT holds as they are. r²SCAN+rVV10 in our DFT code (PAW, 480 eV, dipole correction) relaxed up to 6 Å on each side of the interface, and the same atoms of each slab alone, for up to three pairs of endings. The values are those of the pair with the highest work of separation less the cost of its two cuts, which is the potential's less what the bare slabs gain in DFT. Band edges are those of the unstrained bulk crystals in HSE06, plus any spin–orbit shift from r²SCAN in VASP, lined up by the atoms' potentials in each slab's middle, and followed to the interface along any field there.", "check_against_measurements": {"summary": "The barriers were compared with published measurements on 249 pairs, whatever face was measured and with a pair's two barriers related by its measured gap, and were 0.45 eV off for electrons and 0.53 for holes (root mean square), with the largest misses on wide gaps. Their differences between two substrates under one metal beat predicting none, though for electrons only narrowly without the gaps of over 5 eV, but those between two metals on one substrate didn't: they were 0.44 eV off against 0.38, though 70% of those measured at 0.2 eV or more had the right sign. The works were compared with those of 62 pairs, mostly from liquid drops on ceramics or glass and then raised by 28% (the median by which the solid metals' calculated surface energies exceed their liquids' measured surface tensions), and were 0.76 J/m² too high on average, most of all on nitrides, SiC and diamond, and their differences were worse than predicting none (1.04 against 0.54 J/m²). The dipole is unchecked. Where two metals' barriers were calculated to differ by 0.65 eV or more, the measured difference was typically a third of that, so a ranking of metals is the calculation's, and may not hold in real contacts. The 25 electron barriers that were calculated at 0.6 eV or less, with 1.5 eV or more for holes, were 0.5 eV too low on average. About a fifth of the library was added after this comparison: most of its magnets, ordered alloys and semimetals, every crystal of over 24 atoms, and those with Pr, Nd or a noble gas. Eleven electron barriers with those metals, seven of them Cr's, were then 0.77 eV off, or 0.43 without Cr on BN, which was 2.2 eV too low. Three more were stopped unfinished.", "properties": {"electron barrier": {"bar": "missed, with an error in a change of substrate of 0.63 eV, against a bar of 0.40 and 1.31 for predicting no change", "least_change_taken_as_resolved": "0.65 eV"}, "hole barrier": {"bar": "missed, with an error in a change of substrate of 0.80 eV, against a bar of 0.40 and 1.71 for predicting no change", "least_change_taken_as_resolved": "0.8 eV"}}, "failed": {"a barrier's change between two metals on one substrate": "an error of 0.44 eV, against a bar of 0.40 and 0.38 for predicting no change", "work of separation": "an error in a change of 1.04 J/m², against a bar of 0.45 and 0.54 for predicting no change"}}, "known_limit": "Against measurements of liquid metals on crystals with a gap, this method's works of separation did worse than predicting no change. They are those of ideal, clean faces, and can be many times the measured ones, above all on diamond, SiC and nitrides. Our DFT code often warns that a k-mesh, which is shifted off Γ, lacks the crystal's symmetry. For 107 bulk crystals with that warning, the HSE06 gaps were within 0.1 eV of VASP's. Its effect on the slabs is untested.", "warnings": ["Real CrN has another antiferromagnetic order than this one.", "HSE06 can miss a magnet's gap by over 1 eV. It makes those of iron(III)'s and chromium(III)'s oxides too wide, and those of manganese(II)'s compounds too narrow.", "Nothing tests how far the two crystals would react in time, or whether this interface could be grown. Other faces, endings or oxygen contents can give very different values."], "caution": "Some of these results are doubtful; see the notes after them.", "substrate": {"formula": "CrN", "space_group": "Fm-3m", "lattice_lengths_A": [4.15, 4.15, 4.15], "face": "(100)", "cells_in_the_ending": 1, "outer_planes_before_relaxing": "Cr₂N₂, Cr₂N₂ at 2.1 Å", "on_the_relaxed_bare_face": "each element's outermost atom lies at a depth of 0.0 Å for N and 0.1 Å for Cr", "space_group_note": "The group is that without the spins. The cell was relaxed in a magnetic order of lower symmetry.", "hse06_gap_eV": 1.62, "r2scan_rvv10_gap_without_spin_orbit_coupling_eV": 0.29, "spin_orbit_coupling_included": false, "bare_ionisation_energy_eV": 4.9, "bare_electron_affinity_eV": 3.29}, "film": {"formula": "TiN", "space_group": "Fm-3m", "lattice_lengths_A": [4.233, 4.233, 4.233], "face": "(100)", "cells_in_the_ending": 1, "outer_planes_before_relaxing": "TiN, TiN at 2.1 Å", "on_the_relaxed_bare_face": "each element's outermost atom lies at a depth of 0.0 Å for N and 0.2 Å for Ti", "note": "The lattice lengths are the unstrained crystal's, and the bare levels the strained film's.", "bare_work_function_eV": 2.82}, "fit": "2 cells of TiN(100) on 1 of CrN(100), with [011] along [011], in 17.2 Å² and 68 atoms; the film is strained by −0.2% and −3.7% in the plane and +0.8% along its normal", "values": {"electron_barrier_eV": 0.17, "hole_barrier_eV": 1.45, "work_of_separation_J_per_m2": 3.62, "shortest_distance_across_A": 2.1, "interface_dipole_eV": -0.64}, "standard_errors": {"electron_barrier_eV": 0.2, "hole_barrier_eV": 0.2, "interface_dipole_eV": 0.2}, "definitions": {"electron_barrier_eV": "The substrate's conduction edge less the Fermi level.", "hole_barrier_eV": "The Fermi level less the substrate's valence edge.", "work_of_separation_J_per_m2": "The energy to part the interface into two relaxed slabs, with the film still strained.", "shortest_distance_across_A": "The shortest distance between an atom of the substrate and one of the film.", "interface_dipole_eV": "How far joining raises the film's levels against the substrate's, from where a common vacuum level puts them.", "standard_errors": "Rough allowances for tied endings, a field in a slab, charge in r²SCAN's bands or a semimetal's gap on the k-mesh. They aren't statistical, and leave out the method's own error."}, "search": ["the learned potential PET-MAD, with D3's dispersion, relaxed 32 placings, and has a work of separation of 3.58 J/m² for this one", "CrN ends, before relaxing and in one cell of its face, in Cr₂N₂, Cr₂N₂ at 2.1 Å", "TiN ends, before relaxing and in one cell of its face, in TiN, TiN at 2.1 Å", "the potential has no spin, and was given Al in place of Cr", "in the search, magnetic CrN kept its bulk's structure throughout"], "other_endings": [], "bonding": "shortest distance across 2.10 Å (N–Cr, the film's atom first); contacts within 1.17 times their covalent radii and 0.7 Å of both atoms' shortest: N–Cr 11.6 per nm² at 2.10 Å, Ti–N 11.6 per nm² at 2.14 Å", "magnetism": ["bulk CrN is antiferromagnetic, with 2.8 µB on Cr, which came lowest from 3 collinear starts in VASP's r²SCAN before it was relaxed, by 23 meV for each magnetic atom; longer and non-collinear orders weren't tried, and the real crystal's may differ", "in our DFT code's spheres, which differ from VASP's, its magnetic atoms nearest the interface have 2.3 µB on Cr, against 2.3 µB on Cr at the bare face; inside the slab they have 2.4 µB on Cr", "CrN's cells are counted as magnetic ones, and its slab's moments needn't cancel", "with spins started as in the bulk, the joined cell has 0.0 µB, and its parts 0.0"], "moments_of_the_structures_atoms_bohr_magnetons": [2.42, -0.0, -2.42, 0.0, 2.35, 0.04, -2.35, -0.04, 2.37, -0.0, -2.37, 0.0, 2.36, -0.0, -2.36, 0.0, 2.36, -0.0, -2.36, 0.0, 2.36, 0.0, -2.36, -0.0, 2.37, -0.0, -2.37, 0.0, 2.36, -0.0, -2.36, 0.0, 2.35, -0.01, -2.35, 0.01, 2.34, -0.01, -2.34, 0.01, 2.3, 0.0, -2.3, -0.0, -0.0, 0.0, -0.0, 0.0, 0.01, -0.0, -0.0, -0.0, -0.05, 0.0, -0.0, 0.01, 0.0, -0.0, 0.0, -0.0, -0.01, 0.0, 0.0, 0.0, 0.05, -0.0, 0.0, -0.01], "structure": {"cell_A": [[2.985, 0.0, 0.0], [0.0, 5.765, 0.0], [0.0, 0.0, 48.0]], "symbols": "Cr N Cr N Cr N Cr N Cr N Cr N Cr N Cr N Cr N Cr N Cr N Cr N Cr N Cr N Cr N Cr N Cr N Cr N Cr N Cr N Cr N Cr N Ti N Ti N Ti N Ti N Ti N Ti N Ti N Ti N Ti N Ti N Ti N Ti N", "substrate_atoms": 44, "positions_from_the_learned_potential_A": [[2.99, 1.84, 7.23], [1.49, 3.28, 7.23], [2.99, 4.72, 7.23], [1.49, 0.4, 7.23], [1.49, 3.38, 9.3], [2.99, 4.83, 9.3], [1.49, 0.5, 9.3], [2.99, 1.94, 9.3], [2.99, 4.93, 11.38], [1.49, 0.61, 11.38], [2.99, 2.05, 11.38], [1.49, 3.49, 11.38], [1.49, 0.71, 13.45], [2.99, 2.15, 13.45], [1.49, 3.59, 13.45], [2.99, 5.03, 13.45], [2.99, 2.26, 15.52], [1.49, 3.7, 15.52], [2.99, 5.14, 15.52], [1.49, 0.82, 15.52], [1.49, 3.8, 17.59], [2.99, 5.24, 17.59], [1.49, 0.92, 17.59], [2.99, 2.36, 17.59], [2.99, 5.35, 19.67], [1.49, 1.02, 19.67], [2.99, 2.47, 19.67], [1.49, 3.91, 19.67], [1.49, 1.13, 21.74], [2.99, 2.57, 21.74], [1.49, 4.01, 21.74], [2.99, 5.45, 21.74], [2.99, 2.67, 23.81], [1.49, 4.12, 23.81], [2.99, 5.56, 23.81], [1.49, 1.23, 23.81], [1.49, 4.22, 25.88], [2.99, 5.66, 25.88], [1.49, 1.34, 25.88], [2.99, 2.78, 25.88], [0.0, 0.0, 27.96], [1.49, 1.44, 27.96], [0.0, 2.88, 27.96], [1.49, 4.32, 27.96], [0.0, 5.76, 40.56], [1.5, 1.43, 40.77], [1.49, 1.43, 38.54], [0.0, 5.76, 38.56], [0.0, 5.76, 36.45], [1.5, 1.43, 36.42], [1.49, 1.43, 34.29], [0.0, 5.75, 34.32], [2.98, 5.76, 32.17], [1.49, 1.43, 32.2], [1.49, 1.43, 30.09], [0.0, 5.76, 29.99], [0.0, 2.87, 40.56], [1.5, 4.32, 40.77], [1.49, 4.31, 38.54], [0.0, 2.87, 38.56], [0.0, 2.87, 36.45], [1.5, 4.31, 36.42], [1.49, 4.31, 34.28], [0.0, 2.87, 34.32], [2.99, 2.87, 32.17], [1.49, 4.31, 32.2], [1.49, 4.32, 30.09], [0.0, 2.87, 29.99]], "relaxed_positions_A": [[2.99, 1.84, 7.23], [1.49, 3.28, 7.23], [2.99, 4.72, 7.23], [1.49, 0.4, 7.23], [1.49, 3.38, 9.3], [2.99, 4.83, 9.3], [1.49, 0.5, 9.3], [2.99, 1.94, 9.3], [2.99, 4.93, 11.38], [1.49, 0.61, 11.38], [2.99, 2.05, 11.38], [1.49, 3.49, 11.38], [1.49, 0.71, 13.45], [2.99, 2.15, 13.45], [1.49, 3.59, 13.45], [2.99, 5.03, 13.45], [2.99, 2.26, 15.52], [1.49, 3.7, 15.52], [2.99, 5.14, 15.52], [1.49, 0.82, 15.52], [1.49, 3.8, 17.59], [2.99, 5.24, 17.59], [1.49, 0.92, 17.59], [2.99, 2.36, 17.59], [2.99, 5.35, 19.67], [1.49, 1.02, 19.67], [2.99, 2.47, 19.67], [1.49, 3.91, 19.67], [1.49, 1.13, 21.74], [2.99, 2.57, 21.74], [1.49, 4.01, 21.74], [2.99, 5.45, 21.74], [2.99, 2.68, 23.8], [1.49, 4.11, 23.81], [2.99, 5.56, 23.8], [1.49, 1.23, 23.81], [1.49, 4.22, 25.87], [2.99, 5.66, 25.89], [1.49, 1.34, 25.87], [2.99, 2.77, 25.89], [0.0, 0.02, 27.93], [1.49, 1.44, 27.95], [0.0, 2.9, 27.93], [1.49, 4.32, 27.95], [0.0, 5.75, 40.56], [1.5, 1.43, 40.76], [1.49, 1.43, 38.53], [0.0, 5.75, 38.56], [0.0, 5.76, 36.45], [1.5, 1.43, 36.41], [1.5, 1.43, 34.26], [0.0, 5.76, 34.32], [2.99, 5.76, 32.19], [1.49, 1.43, 32.17], [1.49, 1.43, 30.08], [0.0, 5.76, 30.02], [0.0, 2.87, 40.56], [1.5, 4.31, 40.76], [1.49, 4.31, 38.53], [0.0, 2.87, 38.56], [0.0, 2.87, 36.45], [1.5, 4.31, 36.41], [1.5, 4.31, 34.26], [0.0, 2.87, 34.32], [2.99, 2.87, 32.19], [1.49, 4.31, 32.17], [1.49, 4.32, 30.08], [0.0, 2.87, 30.02]], "largest_force_eV_per_A": 0.049}, "notes_on_the_results": {"warnings": ["Alone, the slab of CrN has states deep in its gap, as a face that isn't fully reconstructed does. Its bare levels, the dipole and the work may therefore be far from a real surface's, and so may the line-up where the crystals hardly bond.", "The Fermi level has reached r²SCAN's own conduction band, whose carriers hold it back, so the barriers are less sure. The edges are read just behind the relaxed atoms."]}, "run_times": ["structure search with the learned potential PET-MAD and D3 (68 atoms): 115 s on 16 vCPUs (AMD EPYC).", "r²SCAN+rVV10 potentials and edges of a bulk crystal in our DFT code (4 atoms): 5 s on 16 vCPUs (AMD EPYC).", "HSE06 band edges of a bulk crystal in our DFT code (4 atoms): 26 s on 16 vCPUs (Intel Xeon).", "r²SCAN+rVV10 relaxation of a slab in our DFT code, 3 runs (24 to 68 atoms): 24 to 317 s each on 16 vCPUs (AMD EPYC, Intel Xeon).", "r²SCAN+rVV10 single point of a slab in our DFT code, 3 runs (24 to 68 atoms): 21 to 301 s each on 16 vCPUs (AMD EPYC)."]}